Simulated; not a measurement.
{"property": "wetting of a surface by a metal: the energies of its first pseudomorphic layers", "metal": "Rh", "substrate": "Al(100)", "series": ["Whole layers on Al(100), by the metal", "Whole layers of Rh, by the substrate"], "slab": "The slab was cut from the bulk crystal, and its lowest 2 atoms are held. Its cell has 9 atoms.", "method": "Plane-wave PAW DFT, with a dipole correction, a 17×17 k-mesh and 0.15 eV of Gaussian smearing, from which the energies are extrapolated to none. r²SCAN+rVV10 (cutoff 450 eV) chose the structures. PBEsol (420 eV), rev-vdW-DF2 (420 eV) and RPBE (420 eV) relaxed those again wherever they give a value, with no wider search. Each of these has its own lattice constant. In the DFT code each final energy had a search for lower electronic states with collinear spins, which doesn't try every magnetic order. There is no spin–orbit, zero-point or thermal term, and no vibrations were calculated. The free atom is in each method's lowest state, which needn't be the real atom's.", "search": "Each layer has one atom in the face's smallest cell. It was relaxed from each deep hollow of the best stack so far. Each method then relaxed the best again from a shifted start with no symmetry, while the other places may be saddles. The buried layer began as the first, with its atom and the substrate's top one swapped. The face's smallest cell allows nothing with a longer period, such as a slightly denser or looser layer, a dislocation, a ripple, or an alloy or antiferromagnetic order within a layer, any of which could lie lower. The clean face is unreconstructed too, which favours wetting where the real one reconstructs.", "definitions": "A layer's energy is the best stack's with it less the best without it, for each atom, over the unstrained bulk metal. If the first is negative, a whole layer is lower than large islands on this bare surface, so the metal wets it in equilibrium. If it's positive, this pseudomorphic layer alone doesn't wet.", "known_errors": "This method missed our own mark against measurements. In r²SCAN+rVV10 the first layer's sign gave the observed growth in 29 of 35 pairs, and wrongly said 'wets' in 1 and 'does not wet' in 5, while guessing that metals alone are wetted gets 29. Most of the latter misses are cobalt's. Real growth needn't be in equilibrium, and no nitride or carbide was among those pairs. On twelve of their own faces, metals' layers, which should be zero, were within 0.04 eV of it (about 1% of their cohesive energies). The smallest cell can hold a layer that isn't stable. Growing a stack layer by layer can miss a lower one. ", "layers'_energies_over_the_bulk_metal_eV": {"layer 1": {"r²SCAN+rVV10": -0.56, "PBEsol": -0.5, "rev-vdW-DF2": -0.51, "RPBE": -0.71}, "layer 2": {"r²SCAN+rVV10": 0.51, "PBEsol": 0.61, "rev-vdW-DF2": 0.6, "RPBE": 0.52}, "layer 3": {"r²SCAN+rVV10": 0.04, "PBEsol": -0.03, "rev-vdW-DF2": -0.03, "RPBE": -0.03}}, "agreement_on_the_sign": {"layer 1": "all 4 methods agree", "layer 2": "all 4 methods agree", "layer 3": "too close to tell, as a value is within 0.04 eV of zero"}, "first_layer's_change_of_the_surface_energy_J_per_m2": {"r²SCAN+rVV10": -1.13, "PBEsol": -0.99, "rev-vdW-DF2": -1.0, "RPBE": -1.37}, "first_layer's_binding_against_free_atoms_eV": {"r²SCAN+rVV10": 6.35, "PBEsol": 7.18, "rev-vdW-DF2": 6.62, "RPBE": 5.69}, "first_layer_buried_under_the_substrate's_top_layer_over_lying_on_it_eV": {"r²SCAN+rVV10": -1.36, "PBEsol": -1.34, "rev-vdW-DF2": -1.28, "RPBE": -1.09}, "free_atom's_unpaired_electrons": {"r²SCAN+rVV10": 3.0, "PBEsol": 3.0, "rev-vdW-DF2": 3.0, "RPBE": 3.0}, "bulk_metal_cohesive_energy_eV": {"r²SCAN+rVV10": 5.79, "PBEsol": 6.68, "rev-vdW-DF2": 6.11, "RPBE": 4.99}, "in_r²SCAN+rVV10": {"surface_cell_ang": [[2.821, 0.0], [0.0, 2.821]], "bulk_metal": "fcc, with a = 3.788 Å", "principal_strains_of_the_layers_percent": {"against its own fcc (100)": [5.3, 5.3]}, "clean_slab": {"work_function_eV": 4.38}, "with 1 layer": {"neighbours_beneath_from_the_first_layer_up": ["4 Al at 2.44 Å, and straight above Al at a depth of 3.53 Å"], "Hirshfeld_moments_from_the_first_layer_up_muB": [0.0], "top_layer's_d_band_centre_within_-10_to_8_eV_of_the_Fermi_level_eV": -1.56, "work_function_eV": 4.67, "atoms_ang": ["Al 0.000 0.000 2.000", "Al 1.410 1.410 3.995", "Al 0.000 0.000 5.996", "Al 1.410 1.410 7.986", "Al 0.000 0.000 9.990", "Al 1.410 1.410 11.985", "Al 0.000 0.000 13.969", "Al 1.410 1.410 16.006", "Al 0.000 0.000 18.128", "Rh 1.410 1.410 19.532"]}, "with 2 layers": {"neighbours_beneath_from_the_first_layer_up": ["4 Al at 2.53 Å, and straight above Al at a depth of 3.64 Å", "4 Rh at 2.69 Å, and straight above Al at a depth of 3.36 Å"], "Hirshfeld_moments_from_the_first_layer_up_muB": [0.45, 1.2], "top_layer's_d_band_centre_within_-10_to_8_eV_of_the_Fermi_level_eV": -1.61, "work_function_eV": 5.15, "atoms_ang": ["Al 0.000 0.000 2.000", "Al 1.410 1.410 3.995", "Al 0.000 0.000 5.990", "Al 1.410 1.410 7.974", "Al 0.000 0.000 9.971", "Al 1.410 1.410 11.957", "Al 0.000 0.000 13.939", "Al 1.410 1.410 15.973", "Al 0.000 0.000 18.051", "Rh 1.410 1.410 19.610", "Rh 2.821 2.821 21.413"]}, "with 3 layers": {"neighbours_beneath_from_the_first_layer_up": ["4 Al at 2.51 Å, and straight above Al at a depth of 3.61 Å", "4 Rh at 2.76 Å, and straight above Al at a depth of 3.43 Å", "4 Rh at 2.62 Å, and straight above Rh at a depth of 3.60 Å"], "Hirshfeld_moments_from_the_first_layer_up_muB": [0.13, 0.84, 1.05], "top_layer's_d_band_centre_within_-10_to_8_eV_of_the_Fermi_level_eV": -1.71, "work_function_eV": 4.84, "atoms_ang": ["Al 0.000 0.000 2.000", "Al 1.410 1.410 3.995", "Al 0.000 0.000 5.992", "Al 1.410 1.410 7.978", "Al 0.000 0.000 9.977", "Al 1.410 1.410 11.968", "Al 0.000 0.000 13.950", "Al 1.410 1.410 15.986", "Al 0.000 0.000 18.079", "Rh 1.410 1.410 19.598", "Rh 2.821 2.821 21.509", "Rh 4.232 4.232 23.200"]}, "with the buried layer": {"top_atoms_ang": ["Al 0.000 0.000 13.949", "Al 1.410 1.410 15.989", "Rh 0.000 0.000 17.640", "Al 1.410 1.410 19.213"]}}, "run_times": ["r²SCAN+rVV10 relaxation of a bulk metal in the DFT code, 2 runs (1 atoms): 7 to 9 s each on 8 vCPUs (AMD EPYC).", "r²SCAN+rVV10 relaxation of a clean slab (9 atoms): 28 s on 16 vCPUs (AMD EPYC).", "r²SCAN+rVV10 relaxation of whole layers, with the search for lower states, in the DFT code, 4 runs (10 to 12 atoms): 89 to 178 s each on 8 vCPUs (AMD EPYC).", "r²SCAN+rVV10 relaxation of whole layers from a shifted start, with no symmetry, in the DFT code, 8 runs (10 to 12 atoms): 34 to 319 s each on 8 vCPUs (AMD EPYC).", "PBEsol relaxation of a bulk metal in the DFT code, 2 runs (1 atoms): 5 to 8 s each on 8 vCPUs (AMD EPYC).", "PBEsol relaxation of a clean slab (9 atoms): 7 s on 16 vCPUs (AMD EPYC).", "PBEsol relaxation of whole layers, with the search for lower states, in the DFT code, 4 runs (10 to 12 atoms): 26 to 88 s each on 8 vCPUs (AMD EPYC).", "PBEsol relaxation of whole layers from a shifted start, with no symmetry, in the DFT code, 4 runs (10 to 12 atoms): 17 to 93 s each on 8 vCPUs (AMD EPYC).", "rev-vdW-DF2 relaxation of a bulk metal in the DFT code, 2 runs (1 atoms): 6 to 8 s each on 8 vCPUs (AMD EPYC).", "rev-vdW-DF2 relaxation of a clean slab (9 atoms): 8 s on 16 vCPUs (AMD EPYC).", "rev-vdW-DF2 relaxation of whole layers, with the search for lower states, in the DFT code, 4 runs (10 to 12 atoms): 32 to 73 s each on 8 vCPUs (AMD EPYC).", "rev-vdW-DF2 relaxation of whole layers from a shifted start, with no symmetry, in the DFT code, 4 runs (10 to 12 atoms): 24 to 87 s each on 8 vCPUs (AMD EPYC).", "RPBE relaxation of a bulk metal in the DFT code, 2 runs (1 atoms): 6 to 8 s each on 8 vCPUs (AMD EPYC).", "RPBE relaxation of a clean slab (9 atoms): 6 s on 16 vCPUs (AMD EPYC).", "RPBE relaxation of whole layers, with the search for lower states, in the DFT code, 4 runs (10 to 12 atoms): 27 to 87 s each on 8 vCPUs (AMD EPYC).", "RPBE relaxation of whole layers from a shifted start, with no symmetry, in the DFT code, 4 runs (10 to 12 atoms): 21 to 90 s each on 8 vCPUs (AMD EPYC).", "r²SCAN+rVV10 single point of a clean slab, with the search for lower states, in the DFT code (9 atoms): 28 s on 16 vCPUs (AMD EPYC).", "r²SCAN+rVV10 states of a free atom in the DFT code (1 atoms): 35 s on 8 vCPUs (AMD EPYC).", "PBEsol single point of a clean slab, with the search for lower states, in the DFT code (9 atoms): 17 s on 16 vCPUs (AMD EPYC).", "PBEsol states of a free atom in the DFT code (1 atoms): 15 s on 8 vCPUs (AMD EPYC).", "rev-vdW-DF2 single point of a clean slab, with the search for lower states, in the DFT code (9 atoms): 21 s on 16 vCPUs (AMD EPYC).", "rev-vdW-DF2 states of a free atom in the DFT code (1 atoms): 26 s on 8 vCPUs (AMD EPYC).", "RPBE single point of a clean slab, with the search for lower states, in the DFT code (9 atoms): 20 s on 16 vCPUs (AMD EPYC).", "RPBE states of a free atom in the DFT code (1 atoms): 13 s on 8 vCPUs (AMD EPYC)."]}